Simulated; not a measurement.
{"material": "Fm-3m MgO(100) on C2/m In₂Si₂O₇(010)", "family": "junctions of semiconductors and insulators", "design": {"substrate": "In2Si2O7", "film": "MgO", "fit": 1}, "method": "One abrupt interface between two stoichiometric slabs in vacuum, at 0 K, with the film strained to the substrate. Indices are on the axes of each space group's standard setting. Each crystal was relaxed beforehand in r²SCAN+rVV10 in VASP. The learned potential PET-MAD ranked its faces and endings, and with D3 chose the arrangement, and but for magnetic metals and some other magnets set the film's thinning and inner displacements and each slab's far face, which DFT holds as they are. r²SCAN+rVV10 in our DFT code (PAW, 480 eV, dipole correction) relaxed up to 6 Å on each side of the interface, and the same atoms of each slab alone, for up to three pairs of endings. The values are those of the pair with the highest work of separation less the cost of its two cuts, which is the potential's less what the bare slabs gain in DFT. Band edges are those of the unstrained bulk crystals in HSE06, plus any spin–orbit shift from r²SCAN in VASP, lined up by the atoms' potentials in each slab's middle, and followed to the interface along any field there.", "check_against_measurements": {"summary": "The valence offsets were compared with published measurements on 103 pairs, whatever face was measured, and the conduction offsets on 40, many of them derived from measured gaps. They were 0.91 and 0.93 eV off (root mean square). Half of the valence offsets were within 0.38 eV, but 19 missed by over 1 eV, and the worst by 3.9 eV. Sorted afterwards, those with a face that is said to be made neutral by a partly filled plane, or with a warning of a field, did no better than predicting no change, and those with a gap of over 6 eV were about 1.2 eV off. The work and the dipole are unchecked. About a fifth of the library was added after this comparison: most of its magnets, ordered alloys and semimetals, every crystal of over 24 atoms, and those with Pr, Nd or a noble gas.", "properties": {"valence offset": {"bar": "missed, with a mean error in a change of 0.92 eV, against a bar of 0.35 and 1.76 for predicting no change", "least_change_taken_as_resolved": "0.95 eV"}, "conduction offset": {"bar": "missed, with a mean error in a change of 0.70 eV, against a bar of 0.35 and 1.42 for predicting no change", "least_change_taken_as_resolved": "0.95 eV"}}}, "known_limit": "Our DFT code often warns that a k-mesh, which is shifted off Γ, lacks the crystal's symmetry. For 107 bulk crystals with that warning, the HSE06 gaps were within 0.1 eV of VASP's. Its effect on the slabs is untested.", "warnings": ["Nothing tests how far the two crystals would react in time, or whether this interface could be grown. Other faces, endings or oxygen contents can give very different values."], "substrate": {"formula": "In2Si2O7", "space_group": "C2/m", "lattice_lengths_A": [6.643, 8.621, 4.704], "face": "(010)", "cells_in_the_ending": 1, "outer_planes_before_relaxing": "In, O₂ at 0.3 Å, Si₂O₃ at 1.7 Å", "on_the_relaxed_bare_face": "each element's outermost atom lies at a depth of 0.0 Å for O, 0.1 Å for In and 1.4 Å for Si", "hse06_gap_eV": 4.78, "r2scan_rvv10_gap_without_spin_orbit_coupling_eV": 3.6, "spin_orbit_coupling_included": true, "bare_ionisation_energy_eV": 7.86, "bare_electron_affinity_eV": 3.08}, "film": {"formula": "MgO", "space_group": "Fm-3m", "lattice_lengths_A": [4.185, 4.185, 4.185], "face": "(100)", "cells_in_the_ending": 1, "outer_planes_before_relaxing": "MgO, MgO at 2.1 Å", "on_the_relaxed_bare_face": "each element's outermost atom lies at a depth of 0.0 Å for O and 0.0 Å for Mg", "note": "The lattice lengths are the unstrained crystal's, and the bare levels the strained film's.", "hse06_gap_eV": 6.69, "r2scan_rvv10_gap_without_spin_orbit_coupling_eV": 5.78, "spin_orbit_coupling_included": false, "bare_ionisation_energy_eV": 6.29, "bare_electron_affinity_eV": -0.4}, "fit": "7 cells of MgO(100) on 2 of In₂Si₂O₇(010), with [01-3] along [100], in 61.0 Å² and 236 atoms; the film is strained by +3.9% and −4.3% in the plane and +0.3% along its normal", "values": {"valence_offset_eV": 0.87, "conduction_offset_eV": 2.78, "work_of_separation_J_per_m2": 1.2, "shortest_distance_across_A": 2.09, "interface_dipole_eV": -0.7, "alignment": "staggered (type II), with the lower conduction edge in In₂Si₂O₇ and the higher valence edge in MgO"}, "standard_errors": {}, "definitions": {"valence_offset_eV": "The film's valence edge less the substrate's.", "conduction_offset_eV": "The film's conduction edge less the substrate's.", "work_of_separation_J_per_m2": "The energy to part the interface into two relaxed slabs, with the film still strained.", "shortest_distance_across_A": "The shortest distance between an atom of the substrate and one of the film.", "interface_dipole_eV": "How far joining raises the film's levels against the substrate's, from where a common vacuum level puts them."}, "search": ["the learned potential PET-MAD, with D3's dispersion, relaxed 32 placings, and has a work of separation of 1.37 J/m² for this one", "In₂Si₂O₇ ends, before relaxing and in one cell of its face, in In, O₂ at 0.3 Å, Si₂O₃ at 1.7 Å", "MgO ends, before relaxing and in one cell of its face, in MgO, MgO at 2.1 Å"], "other_endings": [], "bonding": "shortest distance across 2.09 Å (Mg–O, the film's atom first); contacts within 1.17 times their covalent radii and 0.7 Å of both atoms' shortest: Mg–O 6.6 per nm² at 2.09–2.34 Å, O–In 3.3 per nm² at 2.12 Å", "structure": {"cell_A": [[-1.469, 6.479, 0.0], [-9.408, 0.0, 0.0], [0.0, 0.0, 53.76]], "symbols": "In O O Si Si O O O O O In In O O Si Si O O O O O In In O O Si Si O O O O O In In O O Si Si O O O O O In In O O Si Si O O O O O In In O O Si Si O O O O O In In O O Si Si O O O O O In In O O Si Si O O O O O In In O O Si Si O O O O O In In O O Si Si O O O O O In Mg O Mg O Mg O Mg O Mg O Mg O Mg O Mg O Mg O Mg O Mg O Mg O Mg O Mg O Mg O Mg O Mg O Mg O Mg O Mg O Mg O Mg O Mg O Mg O Mg O Mg O Mg O Mg O Mg O Mg O Mg O Mg O Mg O Mg O Mg O Mg O Mg O Mg O Mg O Mg O Mg O Mg O Mg O Mg O Mg O Mg O Mg O Mg O Mg O Mg O Mg O Mg O Mg O Mg O Mg O Mg O Mg O Mg O Mg O Mg O Mg O Mg O Mg O", "substrate_atoms": 110, "positions_from_the_learned_potential_A": [[-5.44, 3.24, 7.36], [-3.99, 1.8, 7.25], [-2.18, 4.68, 7.25], [-3.03, 5.08, 8.6], [-3.15, 1.4, 8.6], [-2.35, 0.0, 8.35], [-4.26, 4.04, 8.87], [-1.92, 2.44, 8.87], [-2.1, 5.06, 9.95], [-4.07, 1.42, 9.95], [-5.44, 3.24, 10.45], [-0.0, 0.0, 11.36], [-4.77, 4.77, 11.72], [-1.4, 1.71, 11.72], [-2.34, 1.81, 13.05], [-3.83, 4.67, 13.05], [-3.09, 3.24, 13.05], [-3.54, 0.71, 13.05], [-2.64, 5.77, 13.05], [-1.42, 1.72, 14.39], [-4.75, 4.76, 14.39], [0.0, 0.0, 14.71], [-5.44, 3.24, 15.7], [-4.02, 1.52, 16.01], [-2.15, 4.96, 16.01], [-3.08, 5.05, 17.36], [-3.1, 1.43, 17.36], [-2.35, -0.0, 17.36], [-4.27, 3.95, 17.36], [-1.9, 2.53, 17.36], [-2.15, 4.96, 18.7], [-4.02, 1.52, 18.7], [-5.44, 3.24, 19.02], [0.0, 0.0, 20.01], [-4.75, 4.76, 20.32], [-1.42, 1.72, 20.32], [-2.34, 1.81, 21.67], [-3.83, 4.67, 21.67], [-3.09, 3.24, 21.67], [-3.54, 0.71, 21.67], [-2.64, 5.77, 21.67], [-1.39, 1.73, 23.01], [-4.79, 4.75, 23.01], [-9.4, 0.03, 23.32], [-9.98, 3.24, 24.27], [-4.2, 1.42, 24.76], [-1.98, 5.05, 24.75], [-3.07, 5.07, 25.94], [-3.1, 1.41, 25.94], [-3.82, 6.48, 26.03], [-4.26, 3.99, 25.69], [-1.91, 2.49, 25.69], [-2.45, 4.71, 27.42], [-3.72, 1.77, 27.42], [-0.96, 3.19, 27.38], [-0.74, 3.24, 7.36], [-8.7, 1.8, 7.25], [-6.89, 4.68, 7.25], [-7.73, 5.08, 8.6], [-7.85, 1.4, 8.6], [-7.06, 0.0, 8.35], [-8.96, 4.04, 8.87], [-6.62, 2.44, 8.87], [-6.81, 5.06, 9.95], [-8.78, 1.42, 9.95], [-0.74, 3.24, 10.45], [-4.7, 0.0, 11.36], [-9.48, 4.77, 11.72], [-6.11, 1.71, 11.72], [-7.05, 1.81, 13.05], [-8.54, 4.67, 13.05], [-7.79, 3.24, 13.05], [-8.24, 0.71, 13.05], [-7.34, 5.77, 13.05], [-6.12, 1.72, 14.39], [-9.46, 4.76, 14.39], [-6.17, 6.48, 14.71], [-0.73, 3.24, 15.7], [-8.72, 1.52, 16.01], [-6.86, 4.96, 16.01], [-7.78, 5.05, 17.36], [-7.8, 1.43, 17.36], [-7.06, -0.0, 17.36], [-8.97, 3.95, 17.36], [-6.61, 2.53, 17.36], [-6.86, 4.96, 18.7], [-8.72, 1.52, 18.7], [-0.73, 3.24, 19.02], [-6.17, 6.48, 20.01], [-9.46, 4.76, 20.32], [-6.12, 1.72, 20.32], [-7.05, 1.81, 21.67], [-8.54, 4.67, 21.67], [-7.79, 3.24, 21.67], [-8.24, 0.71, 21.67], [-7.34, 5.77, 21.67], [-6.15, 1.69, 23.03], [-9.43, 4.79, 23.02], [-6.18, 6.45, 23.32], [-5.6, 3.23, 24.27], [-8.65, 1.48, 24.72], [-6.93, 5.0, 24.72], [-7.68, 5.1, 26.18], [-7.9, 1.37, 26.18], [-8.52, 6.48, 26.42], [-8.92, 4.0, 26.12], [-6.66, 2.48, 26.12], [-6.56, 4.99, 27.38], [-9.02, 1.49, 27.37], [-5.21, 3.29, 27.38], [-9.24, 3.7, 46.5], [-10.33, 5.55, 46.51], [-10.33, 5.55, 44.41], [-9.24, 3.7, 44.39], [-0.54, 0.92, 42.31], [-10.33, 5.55, 42.3], [-10.33, 5.55, 40.21], [-8.52, 6.48, 40.21], [-9.24, 3.7, 38.11], [-10.33, 5.55, 38.11], [-10.33, 5.55, 36.01], [-2.73, 4.62, 36.01], [-9.25, 3.71, 33.92], [-10.34, 5.55, 33.93], [-10.37, 5.58, 31.78], [-9.27, 3.69, 31.89], [-9.16, 3.7, 29.92], [-10.27, 5.52, 29.71], [-2.73, 4.63, 46.5], [-3.82, 6.48, 46.51], [-3.82, 6.48, 44.41], [-2.73, 4.62, 44.39], [-3.44, 1.85, 42.31], [-3.82, 6.47, 42.3], [-3.82, 6.48, 40.21], [-0.54, 0.92, 40.21], [-2.73, 4.62, 38.11], [-3.82, 6.48, 38.11], [-3.82, 6.48, 36.01], [-5.62, 5.55, 36.01], [-2.73, 4.63, 33.89], [-3.82, 6.48, 33.93], [-3.82, 6.48, 31.66], [-2.74, 4.59, 31.73], [-2.76, 4.74, 29.44], [-3.82, 6.48, 29.6], [-0.54, 0.92, 46.5], [-1.64, 2.77, 46.51], [-1.64, 2.77, 44.41], [-0.54, 0.92, 44.39], [-2.73, 4.63, 42.31], [-1.63, 2.77, 42.3], [-1.63, 2.77, 40.21], [-9.24, 3.7, 40.21], [-0.54, 0.92, 38.11], [-1.63, 2.77, 38.11], [-1.63, 2.77, 36.01], [-3.44, 1.85, 36.01], [-0.56, 0.92, 33.9], [-1.65, 2.78, 33.93], [-1.64, 2.75, 31.81], [-0.57, 0.92, 31.85], [-0.35, 0.86, 29.31], [-1.5, 2.76, 29.4], [-5.63, 5.55, 46.5], [-5.25, 0.92, 46.51], [-5.25, 0.92, 44.41], [-5.63, 5.55, 44.39], [-6.34, 2.77, 42.31], [-5.25, 0.92, 42.3], [-5.25, 0.92, 40.21], [-3.44, 1.85, 40.21], [-5.62, 5.55, 38.11], [-5.25, 0.92, 38.11], [-5.25, 0.92, 36.01], [-8.52, 6.48, 36.01], [-5.61, 5.56, 33.9], [-5.23, 0.92, 33.93], [-5.2, 0.9, 31.78], [-5.59, 5.55, 31.86], [-5.82, 5.62, 29.3], [-5.31, 0.96, 29.71], [-3.44, 1.85, 46.5], [-4.53, 3.7, 46.51], [-4.53, 3.7, 44.41], [-3.44, 1.85, 44.39], [-5.63, 5.55, 42.31], [-4.53, 3.7, 42.3], [-4.53, 3.7, 40.21], [-2.73, 4.62, 40.21], [-3.44, 1.85, 38.11], [-4.53, 3.7, 38.11], [-4.53, 3.7, 36.01], [-6.34, 2.77, 36.01], [-3.43, 1.84, 33.89], [-4.51, 3.69, 33.93], [-4.53, 3.73, 31.81], [-3.43, 1.88, 31.73], [-3.41, 1.73, 29.44], [-4.67, 3.71, 29.4], [-8.52, 6.48, 46.5], [-8.15, 1.85, 46.51], [-8.15, 1.85, 44.41], [-8.52, 6.48, 44.39], [-9.24, 3.7, 42.31], [-8.15, 1.85, 42.3], [-8.14, 1.85, 40.21], [-6.34, 2.77, 40.21], [-8.52, 6.48, 38.11], [-8.14, 1.85, 38.11], [-8.14, 1.85, 36.01], [-0.54, 0.92, 36.01], [-8.52, 6.48, 33.91], [-8.15, 1.85, 33.95], [-8.17, 1.81, 31.88], [-8.52, 6.48, 31.87], [-8.52, 6.48, 29.75], [-8.12, 1.86, 29.88], [-6.34, 2.77, 46.5], [-7.43, 4.63, 46.51], [-7.43, 4.63, 44.41], [-6.34, 2.77, 44.39], [-8.52, 6.48, 42.31], [-7.43, 4.62, 42.3], [-7.43, 4.62, 40.21], [-5.62, 5.55, 40.21], [-6.34, 2.77, 38.11], [-7.43, 4.62, 38.11], [-7.43, 4.62, 36.01], [-9.24, 3.7, 36.01], [-6.32, 2.77, 33.92], [-7.43, 4.62, 33.95], [-7.41, 4.66, 31.88], [-6.31, 2.78, 31.89], [-6.42, 2.77, 29.92], [-7.45, 4.62, 29.88]], "relaxed_positions_A": [[-5.44, 3.24, 7.36], [-3.99, 1.8, 7.25], [-2.18, 4.68, 7.25], [-3.03, 5.08, 8.6], [-3.15, 1.4, 8.6], [-2.35, 0.0, 8.35], [-4.26, 4.04, 8.87], [-1.92, 2.44, 8.87], [-2.1, 5.06, 9.95], [-4.07, 1.42, 9.95], [-5.44, 3.24, 10.45], [-0.0, 0.0, 11.36], [-4.77, 4.77, 11.72], [-1.4, 1.71, 11.72], [-2.34, 1.81, 13.05], [-3.83, 4.67, 13.05], [-3.09, 3.24, 13.05], [-3.54, 0.71, 13.05], [-2.64, 5.77, 13.05], [-1.42, 1.72, 14.39], [-4.75, 4.76, 14.39], [0.0, 0.0, 14.71], [-5.44, 3.24, 15.7], [-4.02, 1.52, 16.01], [-2.15, 4.96, 16.01], [-3.08, 5.05, 17.36], [-3.1, 1.43, 17.36], [-2.35, 0.0, 17.36], [-4.27, 3.95, 17.36], [-1.9, 2.53, 17.36], [-2.15, 4.96, 18.7], [-4.02, 1.52, 18.7], [-5.44, 3.24, 19.02], [0.0, 0.0, 20.01], [-4.75, 4.76, 20.32], [-1.42, 1.72, 20.32], [-2.34, 1.81, 21.67], [-3.83, 4.67, 21.67], [-3.09, 3.24, 21.67], [-3.54, 0.71, 21.67], [-2.64, 5.77, 21.67], [-1.38, 1.73, 23.0], [-4.79, 4.75, 23.0], [-9.4, 0.03, 23.34], [-9.99, 3.25, 24.29], [-4.17, 1.43, 24.74], [-2.0, 5.05, 24.74], [-3.07, 5.06, 25.96], [-3.1, 1.41, 25.96], [-3.82, 6.48, 26.02], [-4.27, 3.99, 25.71], [-1.91, 2.49, 25.71], [-2.44, 4.7, 27.42], [-3.73, 1.77, 27.42], [-0.95, 3.17, 27.41], [-0.74, 3.24, 7.36], [-8.7, 1.8, 7.25], [-6.89, 4.68, 7.25], [-7.73, 5.08, 8.6], [-7.85, 1.4, 8.6], [-7.06, 0.0, 8.35], [-8.96, 4.04, 8.87], [-6.62, 2.44, 8.87], [-6.81, 5.06, 9.95], [-8.78, 1.42, 9.95], [-0.74, 3.24, 10.45], [-4.7, 0.0, 11.36], [-9.48, 4.77, 11.72], [-6.11, 1.71, 11.72], [-7.05, 1.81, 13.05], [-8.54, 4.67, 13.05], [-7.79, 3.24, 13.05], [-8.24, 0.71, 13.05], [-7.34, 5.77, 13.05], [-6.12, 1.72, 14.39], [-9.46, 4.76, 14.39], [-6.17, 6.48, 14.71], [-0.73, 3.24, 15.7], [-8.72, 1.52, 16.01], [-6.86, 4.96, 16.01], [-7.78, 5.05, 17.36], [-7.8, 1.43, 17.36], [-7.06, 0.0, 17.36], [-8.97, 3.95, 17.36], [-6.61, 2.53, 17.36], [-6.86, 4.96, 18.7], [-8.72, 1.52, 18.7], [-0.73, 3.24, 19.02], [-6.17, 6.48, 20.01], [-9.46, 4.76, 20.32], [-6.12, 1.72, 20.32], [-7.05, 1.81, 21.67], [-8.54, 4.67, 21.67], [-7.79, 3.24, 21.67], [-8.24, 0.71, 21.67], [-7.34, 5.77, 21.67], [-6.13, 1.7, 23.01], [-9.45, 4.78, 23.01], [-6.18, 6.45, 23.34], [-5.59, 3.22, 24.29], [-8.64, 1.51, 24.68], [-6.94, 4.97, 24.68], [-7.69, 5.09, 26.15], [-7.89, 1.39, 26.15], [-8.52, 6.48, 26.31], [-8.93, 4.0, 26.1], [-6.65, 2.48, 26.1], [-6.59, 4.98, 27.35], [-8.99, 1.5, 27.35], [-5.22, 3.31, 27.41], [-9.24, 3.7, 46.55], [-10.33, 5.55, 46.57], [-10.33, 5.55, 44.47], [-9.24, 3.7, 44.45], [-0.55, 0.93, 42.37], [-10.33, 5.55, 42.35], [-10.33, 5.55, 40.27], [-8.52, 6.48, 40.27], [-9.24, 3.7, 38.17], [-10.33, 5.55, 38.17], [-10.33, 5.55, 36.07], [-2.73, 4.63, 36.07], [-9.25, 3.71, 33.98], [-10.35, 5.55, 33.96], [-10.37, 5.57, 31.83], [-9.27, 3.69, 31.93], [-9.16, 3.7, 29.97], [-10.27, 5.51, 29.74], [-2.73, 4.63, 46.55], [-3.82, 6.48, 46.57], [-3.82, 6.48, 44.47], [-2.73, 4.63, 44.45], [-3.44, 1.85, 42.37], [-3.82, 6.48, 42.35], [-3.82, 6.48, 40.27], [-0.54, 0.92, 40.27], [-2.73, 4.63, 38.17], [-3.82, 6.48, 38.17], [-3.82, 6.48, 36.07], [-5.63, 5.55, 36.07], [-2.73, 4.64, 33.96], [-3.82, 6.48, 33.95], [-3.82, 6.48, 31.72], [-2.74, 4.59, 31.74], [-2.75, 4.74, 29.48], [-3.82, 6.48, 29.64], [-0.55, 0.93, 46.55], [-1.64, 2.78, 46.57], [-1.64, 2.78, 44.47], [-0.55, 0.92, 44.45], [-2.73, 4.63, 42.37], [-1.64, 2.77, 42.35], [-1.64, 2.77, 40.27], [-9.24, 3.7, 40.27], [-0.54, 0.92, 38.17], [-1.64, 2.77, 38.17], [-1.64, 2.77, 36.07], [-3.44, 1.85, 36.07], [-0.56, 0.92, 33.96], [-1.65, 2.78, 33.96], [-1.65, 2.75, 31.88], [-0.57, 0.93, 31.85], [-0.38, 0.86, 29.46], [-1.5, 2.76, 29.41], [-5.63, 5.55, 46.55], [-5.25, 0.92, 46.57], [-5.25, 0.92, 44.47], [-5.63, 5.55, 44.45], [-6.34, 2.78, 42.37], [-5.25, 0.92, 42.35], [-5.25, 0.92, 40.27], [-3.44, 1.85, 40.27], [-5.63, 5.55, 38.17], [-5.25, 0.92, 38.17], [-5.25, 0.92, 36.07], [-8.52, 6.48, 36.07], [-5.61, 5.56, 33.96], [-5.23, 0.92, 33.96], [-5.21, 0.91, 31.83], [-5.6, 5.55, 31.85], [-5.79, 5.62, 29.46], [-5.31, 0.96, 29.74], [-3.44, 1.85, 46.55], [-4.54, 3.7, 46.57], [-4.54, 3.7, 44.47], [-3.45, 1.85, 44.45], [-5.63, 5.55, 42.37], [-4.54, 3.7, 42.35], [-4.53, 3.7, 40.27], [-2.73, 4.63, 40.27], [-3.44, 1.85, 38.17], [-4.53, 3.7, 38.17], [-4.53, 3.7, 36.07], [-6.34, 2.77, 36.07], [-3.44, 1.84, 33.96], [-4.52, 3.7, 33.96], [-4.52, 3.72, 31.88], [-3.43, 1.88, 31.74], [-3.42, 1.74, 29.48], [-4.67, 3.72, 29.41], [-8.53, 6.48, 46.55], [-8.15, 1.85, 46.57], [-8.15, 1.85, 44.47], [-8.53, 6.48, 44.45], [-9.24, 3.7, 42.37], [-8.15, 1.85, 42.35], [-8.15, 1.85, 40.27], [-6.34, 2.77, 40.27], [-8.52, 6.48, 38.17], [-8.15, 1.85, 38.17], [-8.15, 1.85, 36.07], [-0.54, 0.92, 36.07], [-8.52, 6.48, 33.97], [-8.15, 1.85, 33.98], [-8.16, 1.81, 31.92], [-8.52, 6.48, 31.9], [-8.52, 6.48, 29.8], [-8.13, 1.86, 29.91], [-6.34, 2.78, 46.55], [-7.43, 4.63, 46.57], [-7.43, 4.63, 44.47], [-6.34, 2.77, 44.45], [-8.53, 6.48, 42.37], [-7.43, 4.63, 42.35], [-7.43, 4.63, 40.27], [-5.63, 5.55, 40.27], [-6.34, 2.77, 38.17], [-7.43, 4.63, 38.17], [-7.43, 4.63, 36.07], [-9.24, 3.7, 36.07], [-6.33, 2.77, 33.98], [-7.43, 4.63, 33.98], [-7.42, 4.66, 31.92], [-6.31, 2.78, 31.93], [-6.42, 2.77, 29.97], [-7.45, 4.62, 29.91]], "largest_force_eV_per_A": 0.045}, "run_times": ["structure search with the learned potential PET-MAD and D3 (236 atoms): 661 s on 16 vCPUs (AMD EPYC).", "r²SCAN+rVV10 potentials and edges of a bulk crystal in our DFT code, 2 runs (2 to 11 atoms): 6 to 7 s each on 16 vCPUs (AMD EPYC, Intel Xeon).", "HSE06 band edges of a bulk crystal in our DFT code, 2 runs (2 to 11 atoms): 4 to 8 s each on 16 vCPUs (AMD EPYC).", "r²SCAN+rVV10 relaxation of a slab in our DFT code, 3 runs (110 to 236 atoms): 96 to 810 s each on 16 vCPUs (Intel Xeon).", "r²SCAN+rVV10 single point of a slab in our DFT code, 3 runs (110 to 236 atoms): 20 to 138 s each on 16 vCPUs (AMD EPYC)."]}